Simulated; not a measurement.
{"property": "nucleation of a metal on a surface: a small cluster, flat against heaped", "metal": "Ni", "atoms": 5, "substrate": "bare Si(100), with buckled dimers (p(2×2))", "series": ["Ni clusters on bare Si(100), with buckled dimers (p(2×2)), by the number of atoms", "Clusters of 5 atoms on bare Si(100), with buckled dimers (p(2×2)), by the metal", "Clusters of 5 Ni atoms, by the substrate"], "slab": "The slab was cut from the bulk crystal, with 7 atomic layers and an H-capped back. The lowest 2 layers and their H are held. Its cell has 72 atoms. The p(2×2) buckling stands in for the real face's closely related c(4×2).", "method": "Plane-wave PAW DFT in our DFT code, with a dipole correction, a 2×2 k-mesh shifted off Γ and 0.03 eV of Gaussian smearing, from which the energies are extrapolated to none. r²SCAN+rVV10 (cutoff 510 eV) chose the structures. PBEsol (510 eV) and rev-vdW-DF2 (510 eV) relaxed those again wherever they give a value, with no wider search. All are on r²SCAN+rVV10's lattice. In our DFT code each final energy had a search for lower electronic states with collinear spins, which doesn't try every magnetic order. There is no spin–orbit, zero-point or thermal term, and no vibrations were calculated. The free atom is in each method's lowest state, which needn't be the real atom's.", "search": "The learned potentials PET-MAD-S v1.6.0 and PET-OMat-S v1.0.0 (with D3) and a third one relaxed 550 random, grown and altered starts, some of them as deep as the lone adatom, and any that split or came within 4.3 Å of its periodic image was dropped. r²SCAN+rVV10 at 450 eV on a 1×1 k-mesh shifted off Γ began to relax 64 of their low structures, and went on with 29, of which 12 had the full settings. A potential also chose some of the relaxations' steps, but every structure here ends on DFT's own forces (at most 0.06 eV/Å, or 0.08 in the other relaxed methods). The lone adatom was relaxed from a structure that another search had found.", "definitions": "A cluster is heaped if an atom sits on top of others, or stands over 1.2 Å above one and clearly further from the slab, so an upright one counts. Any other is called flat, and can be tilted, puckered or even three-dimensional. Either may be a saddle. One under which a bond of the slab has parted counts apart, as reacted. Reactions, alloying and defects weren't searched for. But for their difference, the energies are of the lower of flat and heaped, and a positive binding is a gain.", "known_errors": "This method missed our own marks against measurements. In r²SCAN+rVV10, dimers' binding on metals had a median error of 47% (0.09 eV; always guessing the measured median gives 34%), too strong in 6 of 14, with the right sign in 10 of 11 changes over 0.1 eV. Lone atoms' binding, nearly all on metals, had a median error of 26% (0.53 eV; always guessing the measured median gives 15%), too strong in 21 of 26, with the right sign in 48 of 62 changes over 0.1 eV. Whether the flat cluster of six is the lower gave the observed wetting in 50 of 59 pairs, and wrongly said 'wets' in 9 and 'does not wet' in 0, while guessing that metals alone are wetted gets 50. No nitride, silica or passivated face was among these. A search of twice the effort from another seed, on 25 random pairs of this sort, ended over 0.1 eV lower for 8 of 129 structures and as much higher for 1 (by at most 1.2 eV, or 11% of that one's binding against free atoms). It found 6 forms that the first hadn't, and missed 3. With a denser mesh (and a metal one layer thicker) or a wider sheet, the binding per atom of 12 clusters of four against free atoms moved by at most 0.09 eV (2%). Heaped less flat moved by at most 0.11 eV (10% of its mean size), but for one case whose new search missed the lowest heap, by 2.0 eV.", "doubts": ["Some of these results are doubtful; see the notes after them."], "note": "Its flat form's atoms differ in height by 1.8 Å, so that form isn't a level layer.", "structures_in_r²SCAN+rVV10": {"surface_cell_ang": [[10.87, 0.0], [0.0, 10.87]], "flat": {"shape": "planar", "raised_atoms": 0, "distances_between_neighbours_ang": [2.44, 2.52, 2.64, 2.64, 2.79], "each_atom's_nearest_in_the_slab_ang": ["Si 2.23, Si 2.28, Si 2.29, Si 2.30, Si 2.33, Si 2.40", "Si 2.32, Si 2.36, Si 2.37, Si 2.42, Si 2.42, Si 2.62", "Si 2.26, Si 2.27, Si 2.28, Si 2.36, Si 2.51", "Si 2.29, Si 2.31, Si 2.31, Si 2.32, Si 2.33, Si 2.37", "Si 2.29, Si 2.34, Si 2.35, Si 2.42, Si 2.53, Si 2.62"], "heights_over_the_clean_slab's_highest_atom_but_H_ang": [-2.16, -2.94, -1.92, -2.19, -3.76], "largest_move_of_a_slab_atom_but_H_ang": 0.99, "bader_charge_e": -1.83, "atoms'_Hirshfeld_moments_muB": [0.0, 0.0, 0.0, 0.0, 0.0], "moment_of_the_cell_muB": 0.0, "highest_filled_and_lowest_empty_level_on_the_mesh_from_the_vacuum_eV": [-5.06, -4.66], "binding_within_the_cluster_lifted_off_and_frozen_eV": 6.77, "binding_of_that_frozen_cluster_to_the_slab_eV": 17.26, "distance_to_its_periodic_image_ang": 6.7, "atoms_from_its_middle_ang": ["Ni 2.74 -3.23 0.44", "Ni 1.39 -1.10 -0.35", "Ni -0.86 0.20 0.68", "Ni -2.56 2.03 0.40", "Ni -0.70 2.09 -1.17"], "nearest_slab_atoms_ang": ["Si 3.74 -1.33 -0.21", "Si -1.94 -1.63 -0.09", "Si -0.54 -0.23 -1.53", "Si 2.31 -2.84 -1.77", "Si 1.07 1.21 -0.01", "Si -3.11 2.61 -1.74", "Si 4.83 -3.01 1.37", "Si 0.79 -4.09 -0.40", "Si -3.89 3.21 1.88", "Si -0.53 2.41 1.43", "Si 2.36 -0.06 1.48", "Si -4.62 1.31 -0.40", "Si -1.66 4.09 -0.20", "Si 1.45 -2.15 2.05", "Si -1.79 1.21 -3.04", "Si -3.31 -0.10 1.13", "Si 3.02 -3.90 2.72", "Si -2.39 1.51 2.75", "Si 2.13 -5.47 1.10", "Si 0.89 -1.45 -2.96", "Si 2.23 2.60 -1.53", "Si 0.90 3.94 -2.97", "Si -0.58 -3.03 1.24", "Si -0.46 2.60 -4.34", "Si -0.47 5.36 -1.74"]}, "heaped": {"shape": "three-dimensional", "raised_atoms": 2, "distances_between_neighbours_ang": [2.48, 2.5, 2.54, 2.63], "each_atom's_nearest_in_the_slab_ang": ["Si 2.34, Si 2.34, Si 2.36, Si 2.38, Si 2.38, Si 2.58", "Si 2.26, Si 2.32, Si 2.35, Si 2.39, Si 2.42", "Si 2.25, Si 2.28, Si 2.33, Si 2.35, Si 2.37, Si 2.40", "Si 2.28, Si 2.32, Si 2.33, Si 2.38, Si 2.38, Si 2.38", "Si 2.27, Si 2.32, Si 2.35, Si 2.38, Si 2.45"], "heights_over_the_clean_slab's_highest_atom_but_H_ang": [-2.47, -3.94, -3.51, -2.11, -1.56], "largest_move_of_a_slab_atom_but_H_ang": 0.64, "atoms'_Hirshfeld_moments_muB": [0.0, 0.0, 0.0, 0.0, 0.0], "moment_of_the_cell_muB": 0.0, "highest_filled_and_lowest_empty_level_on_the_mesh_from_the_vacuum_eV": [-5.14, -4.69], "binding_within_the_cluster_lifted_off_and_frozen_eV": 6.59, "binding_of_that_frozen_cluster_to_the_slab_eV": 16.9, "distance_to_its_periodic_image_ang": 5.6, "atoms_from_its_middle_ang": ["Ni 1.44 0.10 0.25", "Ni 0.06 -1.37 -1.22", "Ni -1.49 2.28 -0.80", "Ni -0.03 -3.13 0.61", "Ni 0.02 2.12 1.16"], "nearest_slab_atoms_ang": ["Si 0.57 1.58 -1.37", "Si -0.97 -2.45 -2.92", "Si 0.36 4.37 1.24", "Si 1.95 -2.20 -0.02", "Si -0.89 2.93 -2.90", "Si 0.45 -3.73 -1.58", "Si -2.27 1.84 1.35", "Si -0.94 0.16 0.20", "Si 1.18 -4.47 2.08", "Si 2.50 -0.53 2.23", "Si 0.28 -1.13 1.86", "Si 1.93 2.93 0.06", "Si -3.66 3.00 -0.27", "Si -2.28 -1.12 -1.37", "Si -2.23 4.38 -1.59", "Si -0.88 -5.18 -0.24", "Si -2.18 -3.83 1.36", "Si -0.54 -3.06 2.98", "Si -1.21 3.40 2.85", "Si 3.35 1.48 1.28", "Si 3.26 -1.09 -1.59", "Si 1.81 0.23 -2.86", "Si 0.45 -1.12 -4.21", "Si 4.62 0.27 -0.26"]}, "reacted": {"shape": "three-dimensional", "distances_between_neighbours_ang": [2.49, 2.5, 2.5, 2.62, 2.62, 2.75, 2.76], "each_atom's_nearest_in_the_slab_ang": ["Si 2.28, Si 2.28, Si 2.32, Si 2.39", "Si 2.17, Si 2.24, Si 2.40, Si 2.40, Si 2.44", "Si 2.23, Si 2.27, Si 2.38, Si 2.41, Si 2.51, Si 2.54", "Si 2.27, Si 2.28, Si 2.32, Si 2.40", "Si 2.23, Si 2.27, Si 2.38, Si 2.42, Si 2.51, Si 2.54"], "heights_over_the_clean_slab's_highest_atom_but_H_ang": [-1.98, -0.72, -1.98, -1.97, -1.98], "slab_bonds_parted": {"Si–Si": 5}, "largest_move_of_a_slab_atom_but_H_ang": 1.51, "atoms'_Hirshfeld_moments_muB": [0.0, 0.0, 0.0, 0.0, 0.0], "moment_of_the_cell_muB": 0.0, "highest_filled_and_lowest_empty_level_on_the_mesh_from_the_vacuum_eV": [-4.98, -4.61], "distance_to_its_periodic_image_ang": 6.8, "atoms_from_its_middle_ang": ["Ni 1.82 -0.06 -0.25", "Ni -0.55 0.55 1.01", "Ni -2.29 -0.96 -0.25", "Ni 0.06 -1.82 -0.25", "Ni 0.96 2.29 -0.25"], "nearest_slab_atoms_ang": ["Si -0.29 0.29 -1.13", "Si 2.55 3.76 -0.78", "Si -3.76 -2.55 -0.78", "Si -2.11 2.10 0.57", "Si 0.72 1.91 -2.48", "Si -1.91 -0.72 -2.48", "Si 2.14 -2.14 -1.11", "Si 1.11 -1.11 1.65", "Si 0.57 4.54 0.40", "Si -4.54 -0.57 0.41", "Si 3.20 1.76 0.45", "Si -1.76 -3.20 0.45", "Si 1.51 1.23 2.03", "Si -1.23 -1.51 2.03", "Si -0.32 2.94 1.84", "Si -2.94 0.31 1.85", "Si 3.48 -0.74 -2.42", "Si 0.74 -3.49 -2.43", "Si 4.79 0.61 -0.96", "Si -0.61 -4.79 -0.96"]}}, "lone_adatom": {"binding_against_the_free_atom_eV": {"r²SCAN+rVV10": 5.35, "PBEsol": 6.2, "rev-vdW-DF2": 5.32}, "in_r²SCAN+rVV10": {"each_atom's_nearest_in_the_slab_ang": ["Si 2.29, Si 2.29, Si 2.30, Si 2.32, Si 2.32, Si 2.33"], "heights_over_the_clean_slab's_highest_atom_but_H_ang": [-2.19], "largest_move_of_a_slab_atom_but_H_ang": 0.97, "atoms'_Hirshfeld_moments_muB": [0.0], "moment_of_the_cell_muB": 0.0, "highest_filled_and_lowest_empty_level_on_the_mesh_from_the_vacuum_eV": [-5.28, -4.73]}}, "free_atom's_unpaired_electrons": {"r²SCAN+rVV10": 2.0, "PBEsol": 2.0, "rev-vdW-DF2": 2.0, "HSE06+D3(BJ)": 2.0, "r²SCAN+rVV10 in VASP": 2.0}, "bulk_metal_cohesive_energy_eV": {"r²SCAN+rVV10": 4.85, "PBEsol": 5.46, "rev-vdW-DF2": 4.88}, "clean_slab_in_r²SCAN+rVV10": {"band_edges_from_the_vacuum_on_a_2x2_mesh_through_Gamma_eV": [-5.36, -4.98]}, "other_runs": "Those of the lone adatom, the clean slab and the other references are in this pair's record of two atoms, and each smaller cluster's in its own.", "notes_on_the_results": {"doubts": ["Under the lone adatom, a slab atom over 4.5 Å away moved by 0.9 Å, so its energy may include a change of the surface itself.", "The lone adatom lies 2.2 Å below the slab's highest atom but H, and so in the surface or a hollow of it.", "An atom of the flat cluster of 4 lies 2.9 Å below the slab's highest atom but H, and so in the surface or a hollow of it.", "Under the heaped cluster of 4, a slab atom over 4.5 Å away moved by 0.7 Å, so its energy may include a change of the surface itself.", "An atom of the heaped cluster of 4 lies 2.1 Å below the slab's highest atom but H, and so in the surface or a hollow of it.", "Under the flat cluster, a slab atom over 4.5 Å away moved by 1.0 Å, so its energy may include a change of the surface itself.", "An atom of the flat cluster lies 3.8 Å below the slab's highest atom but H, and so in the surface or a hollow of it.", "An atom of the heaped cluster lies 3.9 Å below the slab's highest atom but H, and so in the surface or a hollow of it.", "The cluster that the energies use lies wholly beneath the slab's top layer, so they say nothing of how the metal binds to this surface or wets it.", "With 2 Ni, a flat structure that was about 1.0 eV lower on the rough settings didn't keep that form as it was relaxed further. So the flat one that is left lies high, and the energies that would rest on it are left out.", "With 3 Ni, a flat structure that was about 1.2 eV lower on the rough settings didn't keep that form as it was relaxed further. So the flat one that is left lies high, and the energies that would rest on it are left out.", "With 5 Ni, a heaped structure that was about 1.1 eV lower on the rough settings didn't keep that form as it was relaxed further. So the heaped one that is left lies high, and the energies that would rest on it are left out.", "With 5 Ni a learned potential gave a lower structure that came too near its periodic image, such as an endless chain, so a larger cell may hold a lower and longer shape.", "With 2, 3, 4 and 5 Ni a reacted structure lies lower in r²SCAN+rVV10, so the intact ones that the energies use are only metastable.", "The program questioned the state or energy of the lone adatom in HSE06+D3(BJ) (dispersion_reference_change), the flat cluster of 4 in HSE06+D3(BJ) (dispersion_reference_change), the heaped cluster of 4 in HSE06+D3(BJ) (dispersion_reference_change), the free atom in rev-vdW-DF2 (unconfirmed_state) and the clean slab in HSE06+D3(BJ) (dispersion_reference_change)."]}, "run_times": ["relaxations with a learned potential, and not DFT, 5 runs (77 atoms): 1 to 19 s each on one shared H100.", "search for a cluster's structures on the learned potential PET-MAD-S v1.6.0 (77 atoms): 532 s on 8 vCPUs (AMD EPYC).", "search for a cluster's structures on the learned potential PET-OMat-S v1.0.0 (77 atoms): 459 s on 8 vCPUs (AMD EPYC).", "r²SCAN+rVV10 points of a first look at a cluster, in our DFT code, 12 runs (77 atoms): 61 to 287 s each on 8 vCPUs (AMD EPYC, AMD EPYC 9755, Intel Xeon).", "r²SCAN+rVV10 points of a first look at a cluster (first steps chosen on PET-MAD-S v1.6.0, corrected to them), in our DFT code, 12 runs (77 atoms): 77 to 253 s each on 8 vCPUs (AMD EPYC, AMD EPYC 9755, Intel Xeon).", "r²SCAN+rVV10 points of a first look at a cluster (first steps chosen on PET-OMat-S v1.0.0, corrected to them), in our DFT code, 13 runs (77 atoms): 67 to 215 s each on 8 vCPUs (AMD EPYC, AMD EPYC 9755, Intel Xeon).", "r²SCAN+rVV10 points that relax a cluster (first steps chosen on PET-MAD-S v1.6.0, corrected to them), in our DFT code, 5 runs (77 atoms): 70 to 325 s each on 8 vCPUs (AMD EPYC, Intel Xeon).", "r²SCAN+rVV10 points that relax a cluster, in our DFT code, 5 runs (77 atoms): 54 to 757 s each on 8 vCPUs (AMD EPYC, Intel Xeon).", "r²SCAN+rVV10 points that relax a cluster (first steps chosen on PET-OMat-S v1.0.0, corrected to them), in our DFT code, 5 runs (77 atoms): 24 to 716 s each on 8 vCPUs (AMD EPYC, AMD EPYC 9755, Intel Xeon).", "r²SCAN+rVV10 points that relax a cluster, with the search for lower states, in our DFT code, 3 runs (77 atoms): 312 to 651 s each on 16 vCPUs (AMD EPYC, Intel Xeon 6975P-C).", "r²SCAN+rVV10 points that relax a cluster, with the search for lower states (first steps chosen on PET-MAD-S v1.6.0, corrected to them), in our DFT code, 4 runs (77 atoms): 375 to 1,413 s each on 16 vCPUs (AMD EPYC, Intel Xeon).", "search for a cluster's structures at the lone adatom's depth, on the learned potential PET-MAD-S v1.6.0, 4 runs (77 atoms): 124 to 204 s each on 16 vCPUs (AMD EPYC, Intel Xeon).", "search for a cluster's structures at the lone adatom's depth, on the learned potential PET-OMat-S v1.0.0, 4 runs (77 atoms): 74 to 121 s each on 16 vCPUs (AMD EPYC, Intel Xeon).", "r²SCAN+rVV10 points of a first look at a cluster (first steps chosen on PET-MAD-S v1.6.0, corrected to them), in our DFT code, 13 runs (77 atoms): 17 to 30 s each on one H100.", "r²SCAN+rVV10 points of a first look at a cluster (first steps chosen on PET-OMat-S v1.0.0, corrected to them), in our DFT code, 13 runs (77 atoms): 17 to 30 s each on one H100.", "r²SCAN+rVV10 points that relax a cluster (first steps chosen on PET-MAD-S v1.6.0, corrected to them), in our DFT code, 8 runs (77 atoms): 19 to 40 s each on one H100.", "r²SCAN+rVV10 points that relax a cluster, with the search for lower states (first steps chosen on PET-MAD-S v1.6.0, corrected to them), in our DFT code, 3 runs (77 atoms): 28 to 34 s each on one H100.", "r²SCAN+rVV10 points that relax a cluster (first steps chosen on PET-OMat-S v1.0.0, corrected to them), in our DFT code, 6 runs (77 atoms): 18 to 46 s each on one H100.", "r²SCAN+rVV10 points that relax a cluster, with the search for lower states (first steps chosen on PET-OMat-S v1.0.0, corrected to them), in our DFT code, 2 runs (77 atoms): 28 to 35 s each on one H100.", "PBEsol points that relax a cluster, with the search for lower states (first steps chosen on PET-OMat-S v1.0.0, corrected to them), in our DFT code (77 atoms): 24 s on one H100.", "rev-vdW-DF2 points that relax a cluster, with the search for lower states (first steps chosen on PET-OMat-S v1.0.0, corrected to them), in our DFT code (77 atoms): 23 s on one H100.", "r²SCAN+rVV10 single points of a cluster lifted off its slab, with the search for lower states, in our DFT code, 2 runs (5 atoms): 46 to 57 s each on one H100.", "PBEsol points that relax a cluster, with the search for lower states (first steps chosen on PET-MAD-S v1.6.0, corrected to them), in our DFT code (77 atoms): 27 s on one H100.", "rev-vdW-DF2 points that relax a cluster, with the search for lower states (first steps chosen on PET-MAD-S v1.6.0, corrected to them), in our DFT code (77 atoms): 28 s on one H100."]}